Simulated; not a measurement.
{"material": "Fm-3m Fe₃Al(100) on Pbam PbZrO₃(001)", "family": "metals on semiconductors and insulators", "design": {"substrate": "PbZrO3", "film": "Fe3Al", "fit": 1}, "method": "One abrupt interface between two stoichiometric slabs in vacuum, at 0 K, with the film strained to the substrate. Indices are on the axes of each space group's standard setting. Each crystal was relaxed beforehand in r²SCAN+rVV10 in VASP. The learned potential PET-MAD ranked its faces and endings, and with D3 chose the arrangement, and but for magnetic metals and some other magnets set the film's thinning and inner displacements and each slab's far face, which DFT holds as they are. r²SCAN+rVV10 in our DFT code (PAW, 480 eV, dipole correction) relaxed up to 6 Å on each side of the interface, and the same atoms of each slab alone, for up to three pairs of endings. The values are those of the pair with the highest work of separation less the cost of its two cuts, which is the potential's less what the bare slabs gain in DFT. Band edges are those of the unstrained bulk crystals in HSE06, plus any spin–orbit shift from r²SCAN in VASP, lined up by the atoms' potentials in each slab's middle, and followed to the interface along any field there.", "check_against_measurements": {"summary": "The barriers were compared with published measurements on 249 pairs, whatever face was measured and with a pair's two barriers related by its measured gap, and were 0.45 eV off for electrons and 0.53 for holes (root mean square), with the largest misses on wide gaps. Their differences between two substrates under one metal beat predicting none, though for electrons only narrowly without the gaps of over 5 eV, but those between two metals on one substrate didn't: they were 0.44 eV off against 0.38, though 70% of those measured at 0.2 eV or more had the right sign. The works were compared with those of 62 pairs, mostly from liquid drops on ceramics or glass and then raised by 28% (the median by which the solid metals' calculated surface energies exceed their liquids' measured surface tensions), and were 0.76 J/m² too high on average, most of all on nitrides, SiC and diamond, and their differences were worse than predicting none (1.04 against 0.54 J/m²). The dipole is unchecked. Where two metals' barriers were calculated to differ by 0.65 eV or more, the measured difference was typically a third of that, so a ranking of metals is the calculation's, and may not hold in real contacts. The 25 electron barriers that were calculated at 0.6 eV or less, with 1.5 eV or more for holes, were 0.5 eV too low on average. About a fifth of the library was added after this comparison: most of its magnets, ordered alloys and semimetals, every crystal of over 24 atoms, and those with Pr, Nd or a noble gas. Eleven electron barriers with those metals, seven of them Cr's, were then 0.77 eV off, or 0.43 without Cr on BN, which was 2.2 eV too low. Three more were stopped unfinished.", "properties": {"electron barrier": {"bar": "missed, with an error in a change of substrate of 0.63 eV, against a bar of 0.40 and 1.31 for predicting no change", "least_change_taken_as_resolved": "0.65 eV"}, "hole barrier": {"bar": "missed, with an error in a change of substrate of 0.80 eV, against a bar of 0.40 and 1.71 for predicting no change", "least_change_taken_as_resolved": "0.8 eV"}}, "failed": {"a barrier's change between two metals on one substrate": "an error of 0.44 eV, against a bar of 0.40 and 0.38 for predicting no change", "work of separation": "an error in a change of 1.04 J/m², against a bar of 0.45 and 0.54 for predicting no change"}}, "known_limit": "Against measurements of liquid metals on crystals with a gap, this method's works of separation did worse than predicting no change. They are those of ideal, clean faces, and can be many times the measured ones, above all on diamond, SiC and nitrides.", "warnings": ["r²SCAN often makes a magnetic metal's moments too large, as it may Fe₃Al's.", "Only those faces of PbZrO₃ that have small cells were tried, so it may have one of lower energy.", "Nothing tests how far the two crystals would react in time, or whether this interface could be grown. Other faces, endings or oxygen contents can give very different values."], "substrate": {"formula": "PbZrO3", "space_group": "Pbam", "lattice_lengths_A": [5.88, 11.804, 8.193], "face": "(001)", "cells_in_the_ending": 1, "outer_planes_before_relaxing": "O₄, Zr₄O₄ at 0.5 Å, Pb₄O₄ at 2.4 Å", "on_the_relaxed_bare_face": "each element's outermost atom lies at a depth of 0.0 Å for O, 0.4 Å for Zr and 2.2 Å for Pb", "hse06_gap_eV": 3.53, "r2scan_rvv10_gap_without_spin_orbit_coupling_eV": 3.12, "spin_orbit_coupling_included": true, "bare_ionisation_energy_eV": 5.81, "bare_electron_affinity_eV": 2.28}, "film": {"formula": "Fe3Al", "space_group": "Fm-3m", "lattice_lengths_A": [5.755, 5.755, 5.755], "face": "(100)", "cells_in_the_ending": 1, "outer_planes_before_relaxing": "Fe₂, FeAl at 1.4 Å, Fe₂ at 2.9 Å", "on_the_relaxed_bare_face": "each element's outermost atom lies at a depth of 0.0 Å for Fe and 1.5 Å for Al", "note": "The lattice lengths are the unstrained crystal's, and the bare levels the strained film's.", "bare_work_function_eV": 3.97}, "fit": "4 cells of Fe₃Al(100) on 1 of PbZrO₃(001), with [001] along [100], in 69.4 Å² and 184 atoms; the film is strained by +2.6% and +2.2% in the plane and −2.6% along its normal", "values": {"electron_barrier_eV": 0.8, "hole_barrier_eV": 2.73, "work_of_separation_J_per_m2": 2.52, "shortest_distance_across_A": 1.91, "interface_dipole_eV": 0.88}, "standard_errors": {"work_of_separation_J_per_m2": 0.01, "electron_barrier_eV": 0.07, "hole_barrier_eV": 0.07, "interface_dipole_eV": 0.09, "shortest_distance_across_A": 0.01}, "definitions": {"electron_barrier_eV": "The substrate's conduction edge less the Fermi level.", "hole_barrier_eV": "The Fermi level less the substrate's valence edge.", "work_of_separation_J_per_m2": "The energy to part the interface into two relaxed slabs, with the film still strained.", "shortest_distance_across_A": "The shortest distance between an atom of the substrate and one of the film.", "interface_dipole_eV": "How far joining raises the film's levels against the substrate's, from where a common vacuum level puts them.", "standard_errors": "Rough allowances for tied endings, a field in a slab, charge in r²SCAN's bands or a semimetal's gap on the k-mesh. They aren't statistical, and leave out the method's own error."}, "search": ["the learned potential PET-MAD, with D3's dispersion, relaxed 48 placings of 6 pairs of endings, and has a work of separation of 3.75 J/m² for this one", "PbZrO₃ ends, before relaxing and in one cell of its face, in O₄, Zr₄O₄ at 0.5 Å, Pb₄O₄ at 2.4 Å", "Fe₃Al ends, before relaxing and in one cell of its face, in Fe₂, FeAl at 1.4 Å, Fe₂ at 2.9 Å", "the potential has no spin, and was given Cr in place of Fe", "in the search, magnetic Fe₃Al kept its bulk's structure throughout"], "other_endings": ["in the same DFT with PbZrO₃ ending in Zr₄O₄, O₄ at 0.5 Å, Pb₄O₄ at 2.3 Å, which ranks 0.02 J/m² behind: electron barrier 0.67 eV, hole barrier 2.87 eV, dipole +1.06 eV and work of separation 2.50 J/m², with a bare ionisation energy of 5.78 eV for PbZrO₃ and Fe–O nearest across (its joined cell's furthest atom, of O, moved 0.32 Å)", "in the same DFT with Fe₃Al ending in FeAl, Fe₂ at 1.4 Å, FeAl at 2.9 Å, which ranks 0.30 J/m² behind: electron barrier 0.37 eV, hole barrier 3.17 eV, dipole +1.11 eV and work of separation 2.15 J/m², with a bare work function of 3.76 eV for Fe₃Al and Al–O nearest across (its joined cell's furthest atom, of O, moved 0.44 Å)", "another pair of endings ties with the first, in this ranking or in the potential's alone, so its values could have come first"], "bonding": "shortest distance across 1.91 Å (Fe–O, the film's atom first); contacts within 1.17 times their covalent radii and 0.7 Å of both atoms' shortest: Fe–O 11.5 per nm² at 1.91–2.02 Å, Fe–Zr 5.8 per nm² at 3.39–3.40 Å", "magnetism": ["bulk Fe₃Al is ferromagnetic, with 2.6 µB on Fe and 7.3 µB for each formula unit, which came lowest from 10 collinear starts in VASP's r²SCAN before it was relaxed, by 131 meV for each magnetic atom; longer and non-collinear orders weren't tried, and the real crystal's may differ", "in our DFT code's spheres, which differ from VASP's, its magnetic atoms nearest the interface have 2.7 to 2.8 µB on Fe, against 3.2 µB on Fe at the bare face; inside the slab they have 2.6 µB on Fe", "with spins started as in the bulk, the joined cell has 122.4 µB, and its parts 125.1"], "moments_of_the_structures_atoms_bohr_magnetons": [-0.0, -0.0, -0.0, -0.0, 0.0, 0.0, 0.0, 0.0, 0.0, 0.0, -0.0, -0.0, -0.0, -0.0, -0.0, -0.0, 0.0, 0.0, 0.0, 0.0, -0.0, -0.0, -0.0, -0.0, 0.0, 0.0, 0.0, 0.0, 0.0, 0.0, 0.0, 0.0, -0.0, -0.0, -0.0, -0.0, -0.0, -0.0, 0.0, 0.0, -0.0, -0.0, -0.0, -0.0, 0.0, 0.0, 0.0, 0.0, 0.0, 0.0, -0.0, -0.0, -0.0, -0.0, -0.0, -0.0, 0.0, 0.0, 0.0, 0.0, -0.0, -0.0, -0.0, -0.0, -0.0, -0.0, -0.0, -0.0, 0.0, 0.0, 0.0, 0.0, -0.0, -0.0, -0.0, -0.0, 0.0, 0.0, 0.0, 0.0, 0.0, 0.0, 0.0, 0.0, -0.0, -0.0, -0.0, -0.0, 0.0, 0.0, 0.0, 0.0, -0.0, -0.0, -0.0, -0.0, 0.0, 0.0, 0.0, 0.0, 0.0, 0.0, 0.0, 0.0, -0.01, -0.01, -0.01, -0.01, 0.04, 0.04, 0.04, 0.04, -0.09, -0.09, -0.09, -0.09, 0.04, 0.04, 0.05, 0.05, 3.05, -0.11, 2.57, 2.57, 2.63, -0.11, 2.64, 2.63, 2.61, -0.1, 2.64, 2.63, 2.74, -0.11, 2.76, 2.69, 3.05, -0.11, 2.57, 2.57, 2.63, -0.11, 2.64, 2.64, 2.61, -0.1, 2.63, 2.63, 2.74, -0.11, 2.75, 2.72, 3.05, -0.11, 2.57, 2.57, 2.63, -0.11, 2.64, 2.64, 2.6, -0.1, 2.63, 2.64, 2.74, -0.12, 2.72, 2.76, 3.05, -0.11, 2.57, 2.57, 2.63, -0.11, 2.63, 2.64, 2.6, -0.1, 2.63, 2.64, 2.74, -0.12, 2.69, 2.75], "structure": {"cell_A": [[5.88, 0.0, 0.0], [0.0, 11.804, 0.0], [0.0, 0.0, 48.0]], "symbols": "Pb Pb Pb Pb O O O O O O O O Zr Zr Zr Zr O O O O Pb Pb Pb Pb O O O O O O O O Zr Zr Zr Zr O O O O Pb Pb Pb Pb O O O O O O O O Zr Zr Zr Zr O O O O Pb Pb Pb Pb O O O O O O O O Zr Zr Zr Zr O O O O Pb Pb Pb Pb O O O O O O O O Zr Zr Zr Zr O O O O Pb Pb Pb Pb O O O O O O O O Zr Zr Zr Zr O O O O Fe Al Fe Fe Fe Al Fe Fe Fe Al Fe Fe Fe Al Fe Fe Fe Al Fe Fe Fe Al Fe Fe Fe Al Fe Fe Fe Al Fe Fe Fe Al Fe Fe Fe Al Fe Fe Fe Al Fe Fe Fe Al Fe Fe Fe Al Fe Fe Fe Al Fe Fe Fe Al Fe Fe Fe Al Fe Fe", "substrate_atoms": 120, "positions_from_the_learned_potential_A": [[0.82, 1.59, 6.69], [4.79, 10.03, 7.03], [3.76, 4.32, 6.69], [1.85, 7.67, 7.03], [1.24, 9.85, 6.99], [4.61, 2.26, 7.16], [4.18, 7.85, 6.99], [1.67, 3.64, 7.15], [0.28, 0.32, 8.58], [3.23, 5.58, 8.59], [0.26, 6.09, 8.82], [3.19, 11.62, 8.82], [4.49, 7.27, 8.96], [1.43, 4.41, 9.09], [4.36, 1.49, 9.09], [1.54, 10.44, 8.96], [5.47, 9.19, 9.1], [0.03, 3.01, 9.6], [2.97, 2.89, 9.6], [2.53, 8.52, 9.1], [1.24, 1.54, 11.08], [4.63, 10.25, 11.09], [4.18, 4.36, 11.08], [1.69, 7.46, 11.09], [1.18, 10.56, 11.02], [4.71, 1.02, 11.1], [4.12, 7.15, 11.02], [1.77, 4.88, 11.1], [0.18, 2.82, 12.86], [5.7, 8.99, 12.86], [2.76, 8.72, 12.86], [3.12, 3.09, 12.86], [1.42, 4.43, 13.13], [4.46, 7.37, 13.13], [1.52, 10.34, 13.13], [4.36, 1.47, 13.13], [0.0, 5.9, 13.31], [2.94, 0.0, 13.31], [0.0, 0.0, 13.52], [2.94, 5.9, 13.52], [1.19, 1.45, 15.17], [4.69, 10.35, 15.17], [4.13, 4.45, 15.17], [1.75, 7.35, 15.17], [1.32, 9.95, 15.17], [4.56, 1.86, 15.17], [4.26, 7.76, 15.17], [1.62, 4.04, 15.17], [0.0, 0.0, 16.83], [2.94, 5.9, 16.83], [0.0, 5.9, 17.04], [2.94, 0.0, 17.04], [4.46, 7.37, 17.22], [1.42, 4.43, 17.22], [4.36, 1.47, 17.22], [1.52, 10.34, 17.22], [5.7, 8.99, 17.48], [0.18, 2.82, 17.48], [3.12, 3.09, 17.48], [2.76, 8.72, 17.48], [1.23, 1.52, 19.27], [4.65, 10.28, 19.27], [4.17, 4.38, 19.27], [1.71, 7.42, 19.27], [1.18, 10.69, 19.27], [4.7, 1.11, 19.27], [4.12, 7.01, 19.27], [1.76, 4.79, 19.27], [0.18, 2.82, 21.06], [5.7, 8.99, 21.06], [2.76, 8.72, 21.06], [3.12, 3.09, 21.06], [1.42, 4.43, 21.32], [4.46, 7.37, 21.32], [1.52, 10.34, 21.32], [4.36, 1.47, 21.32], [0.0, 5.9, 21.5], [2.94, 0.0, 21.5], [0.0, 0.0, 21.71], [2.94, 5.9, 21.71], [1.19, 1.45, 23.37], [4.69, 10.35, 23.37], [4.13, 4.45, 23.37], [1.75, 7.35, 23.37], [1.32, 9.95, 23.37], [4.56, 1.86, 23.37], [4.26, 7.76, 23.37], [1.62, 4.04, 23.37], [0.0, 0.0, 25.02], [2.94, 5.9, 25.02], [5.88, 5.9, 25.36], [2.94, 11.8, 25.36], [4.46, 7.4, 25.4], [1.43, 4.4, 25.4], [4.36, 1.5, 25.4], [1.51, 10.31, 25.4], [5.69, 9.0, 25.68], [0.19, 2.8, 25.68], [3.13, 3.1, 25.68], [2.74, 8.7, 25.69], [1.24, 1.4, 27.47], [4.64, 10.41, 27.46], [4.18, 4.51, 27.46], [1.7, 7.3, 27.46], [1.15, 10.67, 27.46], [4.73, 1.13, 27.46], [4.09, 7.03, 27.46], [1.79, 4.77, 27.46], [0.05, 2.9, 29.54], [5.83, 8.9, 29.55], [2.89, 8.8, 29.55], [2.98, 3.0, 29.55], [1.45, 4.42, 29.55], [4.43, 7.38, 29.55], [1.49, 10.32, 29.55], [4.39, 1.48, 29.55], [5.87, 5.9, 29.6], [2.94, 11.8, 29.6], [5.88, 11.8, 29.67], [2.94, 5.9, 29.67], [4.41, 10.32, 41.31], [1.47, 10.32, 41.31], [5.88, 11.8, 39.91], [5.88, 8.85, 39.91], [1.47, 10.32, 38.51], [4.41, 10.32, 38.51], [5.88, 8.85, 37.11], [5.88, 11.8, 37.11], [4.41, 10.32, 35.71], [1.47, 10.32, 35.71], [5.88, 11.8, 34.31], [5.88, 8.85, 34.31], [1.47, 10.32, 32.91], [4.41, 10.32, 32.91], [5.88, 8.85, 31.5], [5.88, 11.8, 31.5], [4.41, 4.42, 41.31], [1.47, 4.42, 41.31], [5.88, 5.9, 39.91], [5.88, 2.94, 39.91], [1.47, 4.42, 38.51], [4.41, 4.42, 38.51], [5.88, 2.94, 37.11], [5.88, 5.9, 37.11], [4.41, 4.42, 35.71], [1.47, 4.42, 35.71], [5.88, 5.9, 34.31], [5.88, 2.94, 34.31], [1.47, 4.42, 32.91], [4.41, 4.42, 32.91], [5.88, 2.94, 31.5], [5.88, 5.9, 31.5], [1.47, 1.47, 41.31], [4.41, 1.47, 41.31], [2.94, 2.94, 39.91], [2.94, 11.8, 39.91], [4.41, 1.47, 38.51], [1.47, 1.47, 38.51], [2.94, 11.8, 37.11], [2.94, 2.94, 37.11], [1.47, 1.47, 35.71], [4.41, 1.47, 35.71], [2.94, 2.94, 34.31], [2.94, 11.8, 34.31], [4.41, 1.47, 32.91], [1.47, 1.47, 32.91], [2.94, 11.8, 31.5], [2.94, 2.94, 31.5], [1.47, 7.37, 41.31], [4.41, 7.37, 41.31], [2.94, 8.85, 39.91], [2.94, 5.9, 39.91], [4.41, 7.37, 38.51], [1.47, 7.37, 38.51], [2.94, 5.9, 37.11], [2.94, 8.85, 37.11], [1.47, 7.37, 35.71], [4.41, 7.37, 35.71], [2.94, 8.85, 34.31], [2.94, 5.9, 34.31], [4.41, 7.37, 32.91], [1.47, 7.37, 32.91], [2.94, 5.9, 31.5], [2.94, 8.85, 31.5]], "relaxed_positions_A": [[0.82, 1.59, 6.69], [4.79, 10.03, 7.03], [3.76, 4.32, 6.69], [1.85, 7.67, 7.03], [1.24, 9.85, 6.99], [4.61, 2.26, 7.16], [4.18, 7.85, 6.99], [1.67, 3.64, 7.15], [0.28, 0.32, 8.58], [3.23, 5.58, 8.59], [0.26, 6.09, 8.82], [3.19, 11.62, 8.82], [4.49, 7.27, 8.96], [1.43, 4.41, 9.09], [4.36, 1.49, 9.09], [1.54, 10.44, 8.96], [5.47, 9.19, 9.1], [0.03, 3.01, 9.6], [2.97, 2.89, 9.6], [2.53, 8.52, 9.1], [1.24, 1.54, 11.08], [4.63, 10.25, 11.09], [4.18, 4.36, 11.08], [1.69, 7.46, 11.09], [1.18, 10.56, 11.02], [4.71, 1.02, 11.1], [4.12, 7.15, 11.02], [1.77, 4.88, 11.1], [0.18, 2.82, 12.86], [5.7, 8.99, 12.86], [2.76, 8.72, 12.86], [3.12, 3.09, 12.86], [1.42, 4.43, 13.13], [4.46, 7.37, 13.13], [1.52, 10.34, 13.13], [4.36, 1.47, 13.13], [0.0, 5.9, 13.31], [2.94, 0.0, 13.31], [0.0, 0.0, 13.52], [2.94, 5.9, 13.52], [1.19, 1.45, 15.17], [4.69, 10.35, 15.17], [4.13, 4.45, 15.17], [1.75, 7.35, 15.17], [1.32, 9.95, 15.17], [4.56, 1.86, 15.17], [4.26, 7.76, 15.17], [1.62, 4.04, 15.17], [0.0, 0.0, 16.83], [2.94, 5.9, 16.83], [0.0, 5.9, 17.04], [2.94, 0.0, 17.04], [4.46, 7.37, 17.22], [1.42, 4.43, 17.22], [4.36, 1.47, 17.22], [1.52, 10.34, 17.22], [5.7, 8.99, 17.48], [0.18, 2.82, 17.48], [3.12, 3.09, 17.48], [2.76, 8.72, 17.48], [1.23, 1.52, 19.27], [4.65, 10.28, 19.27], [4.17, 4.38, 19.27], [1.71, 7.42, 19.27], [1.18, 10.69, 19.27], [4.7, 1.11, 19.27], [4.12, 7.01, 19.27], [1.76, 4.79, 19.27], [0.18, 2.82, 21.06], [5.7, 8.99, 21.06], [2.76, 8.72, 21.06], [3.12, 3.09, 21.06], [1.42, 4.43, 21.32], [4.46, 7.37, 21.32], [1.52, 10.34, 21.32], [4.36, 1.47, 21.32], [0.0, 5.9, 21.5], [2.94, 0.0, 21.5], [0.0, 0.0, 21.71], [2.94, 5.9, 21.71], [1.19, 1.45, 23.37], [4.69, 10.35, 23.37], [4.13, 4.45, 23.37], [1.75, 7.35, 23.37], [1.32, 9.95, 23.37], [4.56, 1.86, 23.37], [4.26, 7.76, 23.37], [1.62, 4.04, 23.37], [0.0, 0.0, 25.02], [2.94, 5.9, 25.02], [5.88, 5.9, 25.33], [2.94, 11.8, 25.32], [4.45, 7.4, 25.41], [1.43, 4.41, 25.41], [4.37, 1.5, 25.41], [1.51, 10.31, 25.41], [5.66, 9.02, 25.66], [0.22, 2.78, 25.66], [3.16, 3.12, 25.66], [2.72, 8.68, 25.66], [1.23, 1.43, 27.51], [4.65, 10.39, 27.51], [4.17, 4.49, 27.51], [1.71, 7.33, 27.5], [1.16, 10.67, 27.45], [4.72, 1.14, 27.45], [4.1, 7.04, 27.45], [1.78, 4.76, 27.45], [0.07, 2.9, 29.45], [5.82, 8.91, 29.45], [2.87, 8.8, 29.45], [3.0, 3.0, 29.45], [1.46, 4.44, 29.54], [4.42, 7.37, 29.54], [1.48, 10.34, 29.54], [4.4, 1.47, 29.54], [5.88, 5.9, 29.55], [2.94, 11.8, 29.55], [5.88, 11.8, 29.65], [2.94, 5.9, 29.65], [4.41, 10.31, 41.29], [1.47, 10.31, 41.29], [5.88, 11.79, 39.89], [5.88, 8.84, 39.89], [1.47, 10.31, 38.49], [4.41, 10.31, 38.49], [5.88, 8.84, 37.09], [5.88, 11.79, 37.09], [4.41, 10.31, 35.72], [1.47, 10.32, 35.73], [5.87, 11.79, 34.32], [5.88, 8.84, 34.35], [1.47, 10.31, 32.93], [4.39, 10.28, 33.0], [5.89, 8.86, 31.47], [5.85, 11.79, 31.56], [4.41, 4.41, 41.29], [1.47, 4.41, 41.29], [5.88, 5.89, 39.89], [5.88, 2.93, 39.89], [1.47, 4.41, 38.49], [4.41, 4.41, 38.49], [5.88, 2.93, 37.09], [5.88, 5.89, 37.09], [4.41, 4.41, 35.72], [1.47, 4.42, 35.73], [5.87, 5.88, 34.34], [5.89, 2.93, 34.35], [1.46, 4.41, 32.93], [4.43, 4.38, 33.0], [5.92, 2.92, 31.47], [5.85, 5.89, 31.52], [1.47, 1.46, 41.29], [4.41, 1.46, 41.29], [2.94, 2.93, 39.89], [2.94, 11.79, 39.89], [4.41, 1.46, 38.49], [1.47, 1.46, 38.49], [2.94, 11.79, 37.09], [2.94, 2.93, 37.09], [1.47, 1.45, 35.72], [4.41, 1.46, 35.73], [2.94, 2.94, 34.35], [2.95, 11.79, 34.34], [4.41, 1.49, 32.94], [1.49, 1.46, 33.0], [2.97, 11.79, 31.52], [2.92, 2.96, 31.47], [1.47, 7.36, 41.29], [4.41, 7.36, 41.29], [2.94, 8.84, 39.89], [2.94, 5.89, 39.89], [4.41, 7.36, 38.49], [1.47, 7.36, 38.49], [2.94, 5.89, 37.09], [2.94, 8.84, 37.09], [1.47, 7.36, 35.72], [4.41, 7.36, 35.73], [2.93, 8.83, 34.35], [2.95, 5.88, 34.32], [4.41, 7.39, 32.94], [1.45, 7.36, 33.0], [2.97, 5.89, 31.56], [2.9, 8.82, 31.47]], "largest_force_eV_per_A": 0.062}, "run_times": ["structure search with the learned potential PET-MAD and D3 (184 atoms): 596 s on 16 vCPUs (AMD EPYC).", "r²SCAN+rVV10 potentials and edges of a bulk crystal in our DFT code (40 atoms): 16 s on 16 vCPUs (Intel Xeon).", "HSE06 band edges of a bulk crystal in our DFT code (40 atoms): 50 s on 60 vCPUs (AMD EPYC).", "r²SCAN+rVV10 relaxation of a slab in our DFT code, 4 runs (184 atoms): 1,902 to 4,176 s each on 60 vCPUs (Intel Xeon).", "r²SCAN+rVV10 single point of a slab in our DFT code, 3 runs (184 atoms): 484 to 698 s each on 60 vCPUs (Intel Xeon).", "r²SCAN+rVV10 relaxation of a slab in our DFT code, 4 runs (64 to 120 atoms): 104 to 197 s each on 16 vCPUs (AMD EPYC).", "r²SCAN+rVV10 single point of a slab in our DFT code, 4 runs (64 to 120 atoms): 46 to 108 s each on 16 vCPUs (AMD EPYC, Intel Xeon)."]}